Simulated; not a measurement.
{"property": "segregation of a dopant, solute or vacancy to a planar fault", "host": "Mo", "host_structure": "bcc", "fault": "coherent twin boundary on (1 1 2)", "guest": "P on a site of Mo", "series": ["Guests on sites of Mo at the coherent twin boundary on (1 1 2) in bcc Mo"], "definition": "A segregation energy is that of the cell with the guest at a site, less that with it at the reference, 9.0 Å from the fault's middle. A negative one means that the fault binds the guest. The crystal is mirrored across the boundary.", "method": "r²SCAN, with plane waves and PAW, in a fixed periodic cell of 168 sites, in which the faults lie 18 Å apart and the guest 8.9 Å from its images. The learned potential PET-MAD, which knows no charge, relaxed 15 starts, with the guest or its neighbours pushed off each site. r²SCAN relaxed every atom, from each ideal site, keeping each start's symmetry, with each grain's centre held sideways. The plane waves faded out smoothly about a cutoff of 450 eV, with Gaussian smearing of 0.2 eV, and energies are taken to zero width. It was relaxed on 4×4×1 k-points, and its energy is on 7×7×2. The DFT code's search for lower electronic states ran on each final structure, on the coarser mesh, and included magnetic ones. PBEsol and RPBE repeated the main sites as single points on r²SCAN's structures, at 300 and 300 eV. The structures were scaled by 0.993 for PBEsol and 1.008 for RPBE, which brings the pure host to that functional's own volume. There is no spin–orbit coupling, and no vibration or temperature. Neighbours are listed out to 3.33 Å, or to 1.22 times the nearest one's distance if that is more.", "known_errors": "These segregation energies haven't been checked against measurements. Wider or longer cells, or denser k-meshes, moved the energies of ten substitutional solutes in nonmagnetic elemental metals by 0.005 eV (5%) on average, and at most by 0.02. Larger cells weren't tried in compounds. A search with three times the starts and no symmetry changed one of 13 cases drawn at random, none of them an interstitial, by over 0.01 eV. That was Ni in TiN, by 0.06, which can leave its site in several directions. A metal's expansion is an estimate, corrected by the finer mesh's stress and a guessed stiffness, and can differ by 0.05 Å from its relaxed structure's.", "segregation_energy_on_the_site_nearest_the_fault's_middle_eV": {"r2SCAN": -0.149, "PBEsol": -0.119, "RPBE": -0.127}, "agreement": "The methods agree on the sign. They span 0.03, or 23% of their mean size.", "lowest_site_near_the_fault": {"height_ang": -1.36, "segregation_energy_eV": {"r2SCAN": -0.458, "PBEsol": -0.394, "RPBE": -0.414}}, "sites": [{"height_ang": 0.0, "segregation_energy_eV": {"r2SCAN": -0.149, "PBEsol": -0.119, "RPBE": -0.127}, "r2SCAN": {"without_the_guest": {"neighbours_ang": "2 Mo at 2.729, 2 Mo at 2.762, 4 Mo at 2.767, 4 Mo at 3.171, 2 Mo at 3.186", "bader_charge_e": 0.0}, "neighbours_ang": "1 Mo at 2.683, 2 Mo at 2.692, 1 Mo at 2.700, 4 Mo at 2.744, 4 Mo at 3.162, 2 Mo at 3.210", "move_off_the_site_ang": 0.02, "bader_charge_e": -1.04, "segregation_on_the_coarser_mesh_eV": -0.126}}, {"height_ang": -1.36, "segregation_energy_eV": {"r2SCAN": -0.458, "PBEsol": -0.394, "RPBE": -0.414}, "r2SCAN": {"without_the_guest": {"neighbours_ang": "1 Mo at 2.698, 3 Mo at 2.711, 2 Mo at 2.729, 2 Mo at 2.767, 1 Mo at 3.130, 2 Mo at 3.143, 2 Mo at 3.171", "bader_charge_e": -0.02}, "neighbours_ang": "1 Mo at 2.579, 2 Mo at 2.644, 1 Mo at 2.668, 1 Mo at 2.674, 1 Mo at 2.727, 2 Mo at 2.802, 1 Mo at 3.012, 2 Mo at 3.088, 2 Mo at 3.250", "move_off_the_site_ang": 0.11, "bader_charge_e": -1.05, "segregation_on_the_coarser_mesh_eV": -0.474}}, {"height_ang": -2.61, "segregation_energy_eV": {"r2SCAN": 0.013}, "r2SCAN": {"without_the_guest": {"neighbours_ang": "2 Mo at 2.711, 1 Mo at 2.719, 2 Mo at 2.729, 2 Mo at 2.734, 1 Mo at 2.762, 4 Mo at 3.143, 1 Mo at 3.150, 1 Mo at 3.186", "bader_charge_e": 0.01}, "neighbours_ang": "2 Mo at 2.692, 1 Mo at 2.713, 2 Mo at 2.720, 1 Mo at 2.736, 2 Mo at 2.743, 4 Mo at 3.122, 1 Mo at 3.131, 1 Mo at 3.212", "move_off_the_site_ang": 0.0, "bader_charge_e": -1.03, "segregation_on_the_coarser_mesh_eV": 0.014}}, {"height_ang": -7.75, "segregation_energy_eV": {"r2SCAN": 0.014}, "r2SCAN": {"without_the_guest": {"neighbours_ang": "7 Mo at 2.728, 1 Mo at 2.735, 6 Mo at 3.150", "bader_charge_e": 0.0}, "neighbours_ang": "1 Mo at 2.697, 4 Mo at 2.721, 3 Mo at 2.730, 1 Mo at 3.122, 2 Mo at 3.129, 3 Mo at 3.138", "move_off_the_site_ang": 0.01, "bader_charge_e": -1.04, "segregation_on_the_coarser_mesh_eV": 0.016}}, {"height_ang": -9.04, "role": "the reference", "stands_at_eV": 0.0, "r2SCAN": {"without_the_guest": {"neighbours_ang": "8 Mo at 2.728, 6 Mo at 3.150", "bader_charge_e": 0.0}, "neighbours_ang": "2 Mo at 2.707, 2 Mo at 2.722, 4 Mo at 2.727, 6 Mo at 3.133", "move_off_the_site_ang": 0.0, "bader_charge_e": -1.04}}], "relaxation_volume_at_the_reference_from_the_cell's_pressure_r2SCAN_ang3": -4.2, "clean_fault_r2SCAN": {"energy_mJ_per_m2": 637, "expansion_along_the_normal_ang": 0.07, "volume_for_each_site_ang3": 15.7}, "perfect_crystal_r2SCAN": {"space_group": "Im-3m (229)", "unstrained_cell_to_which_the_indices_refer": {"a_ang": 3.151, "b_ang": 3.151, "c_ang": 3.151, "alpha": 90.0, "beta": 90.0, "gamma": 90.0}, "bulk_modulus_at_fixed_shape_and_sites_GPa": 272}, "structures_r2SCAN": {"about": "The atoms are those nearest the guest, in Å from it, with z along the fault's normal.", "cell_ang": [[0.0, -8.912, 0.0], [8.186, 4.456, 0.0], [0.0, 0.0, 36.151]], "at_a_height_of_0.0_ang": ["P 0.000 0.000 0.000", "Mo 2.683 0.000 0.000", "Mo -0.861 0.000 -2.551", "Mo -0.861 0.000 2.551", "Mo -2.700 0.000 0.000", "Mo 0.922 -2.207 -1.346", "Mo 0.922 -2.207 1.346", "Mo 0.922 2.207 -1.346", "Mo 0.922 2.207 1.346", "Mo -1.794 2.235 -1.338", "Mo -1.794 2.235 1.338", "Mo -1.794 -2.235 -1.338", "Mo -1.794 -2.235 1.338", "Mo 1.852 0.000 -2.622", "Mo 1.852 0.000 2.622", "Mo -3.612 0.000 -2.600", "Mo -3.612 0.000 2.600", "Mo 0.007 4.456 0.000", "Mo 0.043 -2.231 -3.886", "Mo 0.043 -2.231 3.886", "Mo 0.043 2.231 -3.886", "Mo 0.043 2.231 3.886", "Mo 3.662 -2.223 -1.346", "Mo 3.662 -2.223 1.346", "Mo 3.662 2.223 -1.346", "Mo 3.662 2.223 1.346"], "at_the_reference": ["P 0.000 0.000 0.000", "Mo -0.900 0.000 -2.553", "Mo 0.900 0.000 2.553", "Mo 2.722 0.000 0.000", "Mo -2.722 0.000 0.000", "Mo -0.913 2.229 1.278", "Mo 0.913 2.229 -1.278", "Mo -0.913 -2.229 1.278", "Mo 0.913 -2.229 -1.278", "Mo -1.817 0.000 2.551", "Mo 1.817 0.000 -2.551", "Mo -1.812 2.216 -1.274", "Mo 1.812 2.216 1.274", "Mo -1.812 -2.216 -1.274", "Mo 1.812 -2.216 1.274", "Mo -0.002 2.231 3.849", "Mo 0.002 2.231 -3.849", "Mo -0.002 -2.231 3.849", "Mo 0.002 -2.231 -3.849", "Mo 3.640 0.000 2.563", "Mo -3.640 0.000 -2.563", "Mo -3.639 -2.230 1.280", "Mo 3.639 2.230 -1.280", "Mo 0.000 -4.456 0.000", "Mo -3.639 2.230 1.280", "Mo 3.639 -2.230 -1.280"]}, "run_times": ["r²SCAN relaxation of the perfect crystal, in the DFT code (1 atoms): 13 s on 8 vCPUs (AMD EPYC).", "a search of a boundary's structures on the learned potential PET-MAD (28 atoms): 36 s on 16 vCPUs (Intel Xeon).", "r²SCAN relaxation of a fault, with single points of it and of the perfect crystal, in the DFT code, in which at least one calculation stopped for want of memory (28 atoms): 1,728 s on 16 vCPUs (AMD EPYC).", "a search of a guest's sites and forms on the learned potential PET-MAD (168 atoms): 53 s on 16 vCPUs (AMD EPYC 9755).", "r²SCAN runs of the wide cell without a guest, in the DFT code, 2 runs (168 atoms): 254 to 1,948 s each on 16 vCPUs (AMD EPYC).", "r²SCAN relaxation and single point of a guest at one site, in the DFT code, 5 runs (168 atoms): 88 to 106 s each on one H100.", "PBEsol search for the perfect crystal's volume, in the DFT code (1 atoms): 5 s on 8 vCPUs (AMD EPYC).", "PBEsol single points on r²SCAN's structures, in the DFT code, 3 runs (168 atoms): 30 to 35 s each on one H100.", "RPBE search for the perfect crystal's volume, in the DFT code (1 atoms): 6 s on 8 vCPUs (AMD EPYC).", "RPBE single points on r²SCAN's structures, in the DFT code, 3 runs (168 atoms): 28 to 38 s each on one H100."]}